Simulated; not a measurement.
{"formula": "Sc2(TeO3)3", "space_group": "Pnma", "property": "orbital make-up of the electronic states", "method": {"name": "r²SCAN, with Löwdin's projections of the states", "program": "our DFT code", "known_error": "In our tests on 61 crystals, our DFT code and VASP agreed within 0.05 eV on a centre and 1 point on a share nine times in ten, but another choice of orbitals often changes a share by 10 to 60% of itself, and typically moves a centre by 0.1 eV, or by 0.3 for an early metal's d and 0.7 for a metal's p."}, "notes": ["Our DFT code projects the states on free atoms' orbitals, made orthogonal by Löwdin's method, and our own script averages over energy, so counts and shares are approximate.", "A shell's centre is the mean energy of the middle 80% of its filled states, over all its element's atoms, and its marks are the means around their 10% and 90% points. Its count includes its share of the bonds, so a formally empty shell has one too.", "What a shell has below the lowest energy that is counted, as in the 2s bands of N, O and F, is left out, so its count can be short.", "Energies are from the valence-band top, and states are counted down to −12 eV, or −17 for Te 5s. A shell may have gaps between its marks, so its centre is a mean and needn't be a level. Weight in a distant band can pull a mark far out, and the centre too.", "The shares of the highest filled and the lowest empty state are means over any states that are degenerate with them. Those within 0.3 eV can differ, since a flatter band nearby can outweigh that state.", "The rest of the states lies in shells that aren't named, such as most elements' outer s, or in no orbital, as between the atoms. Most metals' empty p shells aren't projected on, so their neighbours' counts and shares take in part of that weight.", "The d shell of Sc is wide enough to take in part of the neighbours' states, so its weight in the filled states can be too high.", "These states are calculated without spin–orbit coupling, which would split Te 5p.", "The remaining notes are on the crystal's structure and ground state.", "The gap in r²SCAN is typically 20 to 30% too narrow, by our tests."], "values": {"filled_shells": {"Sc 3d": {"electrons_per_atom": 1.1, "centre_eV": -3.33, "lower_mark_eV": -5.7, "upper_mark_eV": -1.5}, "Te 5s": {"electrons_per_atom": 1.4, "centre_eV": -8.06, "lower_mark_eV": -10.4, "upper_mark_eV": -0.6}, "Te 5p": {"electrons_per_atom": 1.8, "centre_eV": -4.48, "lower_mark_eV": -6.0, "upper_mark_eV": -1.2}, "O 2p": {"electrons_per_atom": 5.0, "centre_eV": -2.89, "lower_mark_eV": -5.8, "upper_mark_eV": -1.0}}, "shares_within_0.3_eV_of_the_valence_band_top_percent": {"O 2p": 69, "Te 5s": 14, "Te 5p": 12, "Sc 3d": 1, "the rest": 3}, "shares_within_0.3_eV_of_the_conduction_band_bottom_percent": {"Te 5p": 49, "Sc 3d": 26, "O 2p": 12, "Te 5s": 1, "the rest": 13}, "shares_of_the_highest_filled_state_percent": {"O 2p": 65, "Te 5p": 16, "Te 5s": 15, "Sc 3d": 1, "the rest": 4}, "shares_of_the_lowest_empty_state_percent": {"Te 5p": 52, "Sc 3d": 27, "O 2p": 10, "the rest": 12}}, "structure": {"cell": {"a": 8.037, "b": 18.213, "c": 5.398}, "sites": [["Sc", "8d", 0.1854, 0.0637, 0.2094], ["Te", "4c", 0.1488, 0.25, 0.2732], ["Te", "8d", 0.135, 0.6292, 0.1882], ["O", "4c", 0.3533, 0.25, 0.45], ["O", "8d", 0.0626, 0.5716, 0.9038], ["O", "8d", 0.1513, 0.1227, 0.5371], ["O", "8d", 0.182, 0.5407, 0.3794], ["O", "8d", 0.2058, 0.1719, 0.0538]], "relaxed_in": "r²SCAN", "starting_structure": "a guess, made by putting other elements into another crystal's structure, and relaxing or resizing it with learned potentials"}, "ground_state": {"method": "r²SCAN", "program": "our DFT code", "energy_above_hull_meV_per_atom": 0, "magnetic_order": "none"}, "run_times": {"this_property": ["Our DFT code, r²SCAN single point with density of states (56 atoms, 45 k-points, 231-point k-mesh for the density of states): 4.7 min on 16 vCPUs (Intel Xeon)."]}}